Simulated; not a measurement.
{"formula": "Ca3Al2Sn3", "space_group": "Pnma", "property": "Bader charges", "method": {"name": "r²SCAN, with Bader's analysis of the density", "program": "our DFT code", "known_error": "In our tests on over 100 crystals, our DFT code's and VASP's mean charges of an element differed by 0.01 e in the median, and by about 0.3 e at most, in perchlorates, where our DFT code's match a calculation with all the electrons."}, "notes": ["Sites are numbered by element in the order of the structure's list, and are given only where an element's atoms differ by 0.05 e or more.", "A Bader charge is not an oxidation state: in a salt it's usually smaller, and in an alloy it also counts how the atoms share the space.", "Our own script averages the atoms' charges, and gives any maximum of the density on a bond between two like atoms of a non-metal or metalloid to those atoms.", "Electrons between the atoms, as in an electride, count as an atom's unless the density has a maximum there.", "The values leave out spin–orbit coupling."], "structure": {"cell": {"a": 11.992, "b": 4.614, "c": 15.549}, "sites": [["Ca", "4c", 0.1068, 0.25, 0.0665], ["Ca", "4c", 0.3742, 0.25, 0.2044], ["Ca", "4c", 0.3958, 0.25, 0.9355], ["Al", "4c", 0.3173, 0.25, 0.4132], ["Al", "4c", 0.3498, 0.25, 0.7032], ["Sn", "4c", 0.071, 0.25, 0.8591], ["Sn", "4c", 0.1376, 0.25, 0.2976], ["Sn", "4c", 0.1917, 0.25, 0.5652]], "relaxed_in": "r²SCAN", "starting_structure": "a guess, made by putting other elements into another crystal's structure, and relaxing or resizing it with learned potentials"}, "values": {"mean_charges_e": {"Ca": 1.37, "Al": 0.85, "Sn": -1.93}, "charges_of_unlike_sites_e": {"Al1": 0.79, "Al2": 0.91, "Sn1": -1.82, "Sn2": -1.97, "Sn3": -2.01}, "mean_basin_volumes_Å3": {"Ca": 15.5, "Al": 16.6, "Sn": 45.1}}, "ground_state": {"method": "r²SCAN", "program": "our DFT code", "energy_above_hull_meV_per_atom": 0, "magnetic_order": "none"}, "run_times": {"this_property": ["Our DFT code, r²SCAN single point with Bader charges (32 atoms, 126 k-points): 38 s on 16 vCPUs (AMD EPYC)."]}}